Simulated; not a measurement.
{"series": "Adsorption of SiH2(NMe2)2 on α-Al₂O₃(0001)", "what_changes": "how the surface is ended", "about": "These values are gathered from the members' own records, and the series may have further members that aren't given here. A pair of members is compared in the methods that have both. The methods disagree on it if two put it in opposite orders, each by more than any stated margin, and it's otherwise too close to tell if one is within that margin. Signs are counted likewise. A percentage is null where the mean size is within the margin. Agreement between methods doesn't show that they're right.", "quantities": [{"quantity": "adsorption energy, in eV", "methods_and_checks": ["Plane-wave PAW DFT, with one adsorbate in a periodic slab's cell. A learned potential proposed the poses, r²SCAN+rVV10 relaxed the best, and the other functionals took its lowest structure, which they relaxed again on metals and left as it was elsewhere, so another form may be lower in them. Each value is for the lowest structure found in which the adsorbate stays whole, counted from the clean slab and the free adsorbate, and is negative for binding. A member that reacted in every start, or in effect in its lowest structure, is missing. Reactions weren't searched for and no barrier was calculated, so a member with no remark on a lower product may be only metastable too. Members can also differ in their cell, as each one's coverage shows, and unlike surfaces in their slab's thickness and in how fully they're ended."], "members": [{"member": "bare α-Al₂O₃(0001)", "note": "0.7 per nm²; N bonded to the surface's Al at 1.87 Å, with 1 Si–N bond much stretched, with 1 Al–O bond of the slab opened; its class is unchecked against measurements; its own record has a doubt", "r²SCAN+rVV10": -3.21, "rev-vdW-DF2": -2.96, "RPBE-D3": -2.98, "HSE06-D3": -3.4, "ωB97M-V": -3.28}, {"member": "fluorinated α-Al₂O₃(0001), with 15.3 bridging F per nm²", "note": "0.7 per nm²; no bond to the surface; its class is unchecked against measurements", "r²SCAN+rVV10": -0.4, "rev-vdW-DF2": -0.35, "RPBE-D3": -0.41, "HSE06-D3": -0.49, "ωB97M-V": -0.46}, {"member": "hydroxylated α-Al₂O₃(0001), with 15.3 bridging OH per nm²", "note": "0.7 per nm²; hydrogen-bonded; its class is unchecked against measurements", "r²SCAN+rVV10": -0.68, "rev-vdW-DF2": -0.61, "RPBE-D3": -0.73, "HSE06-D3": -0.75, "ωB97M-V": -0.74}], "agreement": {"margin": 0.05, "all methods": {"on_each_member's_sign": {"agree": 3, "disagree": 0}, "on_each_pair's_order": {"agree": 3, "disagree": 0}}, "rev-vdW-DF2 against r²SCAN+rVV10": {"on_each_member's_sign": {"agree": 3, "disagree": 0}, "on_each_pair's_order": {"agree": 3, "disagree": 0}, "mean_difference": 0.123, "mean_absolute_difference_as_percent_of_the_mean_size": 8.6, "mean_absolute_difference_in_changes_between_members_as_percent_of_their_mean_size": 7.1}, "RPBE-D3 against r²SCAN+rVV10": {"on_each_member's_sign": {"agree": 3, "disagree": 0}, "on_each_pair's_order": {"agree": 3, "disagree": 0}, "mean_difference": 0.0567, "mean_absolute_difference_as_percent_of_the_mean_size": 6.8, "mean_absolute_difference_in_changes_between_members_as_percent_of_their_mean_size": 10.0}, "HSE06-D3 against r²SCAN+rVV10": {"on_each_member's_sign": {"agree": 3, "disagree": 0}, "on_each_pair's_order": {"agree": 3, "disagree": 0}, "mean_difference": -0.117, "mean_absolute_difference_as_percent_of_the_mean_size": 8.2, "mean_absolute_difference_in_changes_between_members_as_percent_of_their_mean_size": 4.3}, "ωB97M-V against r²SCAN+rVV10": {"on_each_member's_sign": {"agree": 3, "disagree": 0}, "on_each_pair's_order": {"agree": 3, "disagree": 0}, "mean_difference": -0.0633, "mean_absolute_difference_as_percent_of_the_mean_size": 4.4, "mean_absolute_difference_in_changes_between_members_as_percent_of_their_mean_size": 0.4}}}]}